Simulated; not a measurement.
{"formula": "YAgP2S6", "space_group": "P-31c", "property": "phonon spectrum", "method": {"name": "harmonic phonons by finite displacements in r²SCAN+rVV10", "program": "The DFT code for the forces and phonopy 4.13 for the interpolation, with our own scripts for the force constants and sums", "known_error": "In our tests of r²SCAN on insulators without moments, the highest optical frequency at Γ, without any longitudinal shift, was typically 1.3% from the measured one (91 crystals) and the entropy at 298 K 1.2% (62), with nine in ten within about 6 and 4%, but one soft polar mode was 30% too low."}, "notes": ["The force constants are from frozen waves at 4 distinct wavevectors, on a superlattice that is at least 12 Å across.", "The LO–TO splitting is from Born charges and ε∞ found by perturbation theory with r²SCAN.", "The optical frequencies at Γ are without the shift of the longitudinal modes.", "The sums over the modes are given whether or not the crystal survives to each temperature, and leave out anharmonicity and thermal expansion.", "An instability between the calculated wavevectors could be missed, as could a weak one to a uniform strain.", "The Debye temperature is that of a Debye spectrum with the same mean frequency, and can lie far from the usual one, which rests on the sound waves.", "The dispersion's lines are in the reciprocal axes of the conventional cell, and run from Γ up to the wave that doubles the primitive cell. A point with * is interpolated, which is least sure for the lowest branches, and can make a real mode imaginary. At ζ = 0 the longitudinal modes have their shift for that direction.", "The remaining notes are on the crystal's structure and ground state.", "r²SCAN+rVV10 puts Cu's and Ag's filled d levels too high, so such a compound's gap is typically 0.6 to 1.1 eV too narrow, and can close."], "caution": "Some of these results are doubtful; see the notes after them.", "structure": {"cell": {"a": 6.312, "c": 13.005}, "sites": [["Ag", "2c", "1/3", "2/3", 0.25], ["Y", "2a", 0, 0, 0.25], ["P", "4f", "1/3", "2/3", 0.664], ["S", "12i", 0.0289, 0.3555, 0.6193]], "relaxed_in": "r²SCAN+rVV10", "starting_structure": "a guess, made by putting other elements into another crystal's structure, and relaxing or resizing it with learned potentials"}, "values": {"has_imaginary_modes": false, "highest_frequency_cm-1": 602, "optical_frequencies_at_gamma_cm-1": [14, 14, 26, 26, 47, 47, 51, 51, 56, 104, 105, 105, 109, 109, 111, 150, 150, 152, 152, 164, 165, 181, 182, 185, 185, 187, 187, 215, 215, 218, 218, 238, 247, 257, 257, 263, 263, 274, 274, 277, 277, 322, 330, 376, 378, 445, 447, 558, 560, 560, 560, 561, 561, 565, 565, 567, 567], "highest_longitudinal_frequency_at_gamma_cm-1": 601, "frequencies_at_zone_boundary_cm-1": {"A": [14, 14, 19, 19, 19, 19, 39, 39, 49, 49, 49, 49, 107, 107, 107, 107, 109, 109, 151, 151, 151, 151, 164, 164, 182, 182, 186, 186, 186, 186, 216, 216, 216, 216, 243, 243, 260, 260, 260, 260, 275, 275, 275, 275, 330, 330, 377, 377, 448, 448, 559, 559, 561, 561, 561, 561, 566, 566, 566, 566], "M": [22, 24, 38, 38, 42, 42, 55, 56, 64, 67, 84, 90, 90, 94, 116, 116, 123, 127, 148, 149, 150, 152, 159, 160, 171, 173, 188, 189, 190, 192, 218, 219, 220, 223, 244, 246, 260, 265, 267, 268, 271, 276, 276, 279, 304, 305, 372, 373, 446, 447, 558, 558, 565, 569, 572, 573, 575, 579, 595, 601], "L": [23, 23, 38, 38, 42, 42, 57, 57, 63, 63, 86, 86, 93, 93, 116, 116, 125, 125, 150, 150, 151, 151, 159, 159, 172, 172, 188, 188, 192, 192, 217, 217, 222, 222, 245, 245, 262, 262, 268, 268, 273, 273, 278, 278, 304, 304, 373, 373, 446, 446, 558, 558, 567, 567, 573, 573, 577, 577, 598, 598]}, "dispersion_cm-1": {"(ζ, 0, 0)": {"ζ = 0": [0, 0, 0, 14, 14, 26, 26, 47, 50, 51, 51, 56, 104, 105, 107, 109, 109, 111, 150, 152, 152, 155, 164, 165, 181, 182, 185, 187, 187, 192, 215, 218, 218, 222, 238, 247, 257, 259, 263, 263, 274, 277, 277, 287, 322, 330, 376, 378, 445, 447, 558, 560, 560, 561, 561, 561, 565, 567, 567, 601], "ζ = 1/4*": [13, 17, 30, 36, 40, 42, 43, 51, 55, 63, 75, 80, 93, 100, 111, 113, 117, 120, 142, 143, 153, 155, 165, 168, 170, 172, 188, 189, 190, 193, 216, 218, 220, 222, 240, 247, 260, 261, 262, 265, 274, 275, 278, 285, 313, 318, 374, 375, 445, 446, 558, 559, 563, 567, 567, 569, 571, 571, 583, 602], "ζ = 1/2": [22, 24, 38, 38, 42, 42, 55, 56, 64, 67, 84, 90, 90, 94, 116, 116, 123, 127, 148, 149, 150, 152, 159, 160, 171, 173, 188, 189, 190, 192, 218, 219, 220, 223, 244, 246, 260, 265, 267, 268, 271, 276, 276, 279, 304, 305, 372, 373, 446, 447, 558, 558, 565, 569, 572, 573, 575, 579, 595, 601]}, "(ζ, ζ, 0)": {"ζ = 0": [0, 0, 0, 14, 14, 26, 26, 47, 50, 51, 51, 56, 104, 105, 107, 109, 109, 111, 150, 152, 152, 155, 164, 165, 181, 182, 185, 187, 187, 192, 215, 218, 218, 222, 238, 247, 257, 259, 263, 263, 274, 277, 277, 287, 322, 330, 376, 378, 445, 447, 558, 560, 560, 561, 561, 561, 565, 567, 567, 601], "ζ = 1/3*": [26, 26, 39, 39, 40, 40, 60, 66, 77, 77, 83, 83, 97, 97, 99, 109, 129, 129, 147, 147, 154, 154, 161, 163, 163, 164, 184, 185, 192, 192, 218, 221, 221, 224, 250, 250, 259, 259, 263, 269, 276, 276, 276, 282, 301, 301, 372, 372, 447, 447, 558, 558, 566, 572, 572, 573, 586, 588, 588, 593], "ζ = 1/2": [22, 24, 38, 38, 42, 42, 55, 56, 64, 67, 84, 90, 90, 94, 116, 116, 123, 127, 148, 149, 150, 152, 159, 160, 171, 173, 188, 189, 190, 192, 218, 219, 220, 223, 244, 246, 260, 265, 267, 268, 271, 276, 276, 279, 304, 305, 372, 373, 446, 447, 558, 558, 565, 569, 572, 573, 575, 579, 595, 601]}, "(0, 0, ζ)": {"ζ = 0": [0, 0, 0, 14, 15, 26, 26, 47, 47, 51, 51, 56, 105, 105, 107, 109, 109, 111, 150, 150, 152, 152, 164, 165, 181, 183, 185, 185, 187, 187, 215, 215, 218, 218, 238, 247, 257, 257, 263, 263, 274, 274, 277, 277, 330, 330, 376, 378, 447, 448, 558, 560, 560, 560, 561, 561, 565, 565, 567, 567], "ζ = 1/4*": [10, 10, 13, 14, 22, 24, 24, 47, 47, 50, 50, 51, 106, 106, 108, 108, 108, 111, 150, 150, 152, 152, 164, 164, 182, 183, 186, 186, 187, 187, 215, 215, 217, 217, 239, 246, 257, 257, 262, 262, 274, 274, 276, 276, 330, 330, 376, 378, 447, 448, 559, 560, 560, 560, 561, 561, 566, 566, 567, 567], "ζ = 1/2": [14, 14, 19, 19, 19, 19, 39, 39, 49, 49, 49, 49, 107, 107, 107, 107, 109, 109, 151, 151, 151, 151, 164, 164, 182, 182, 186, 186, 186, 186, 216, 216, 216, 216, 243, 243, 260, 260, 260, 260, 275, 275, 275, 275, 330, 330, 377, 377, 448, 448, 559, 559, 561, 561, 561, 561, 566, 566, 566, 566]}}, "density_of_states": {"bin_width_cm-1": 40, "percent_of_modes": [7, 10, 10, 9, 13, 7, 15, 4, 0, 3, 0, 3, 0, 3, 13, 0]}, "mean_frequency_cm-1": 246, "mean_frequency_by_element_cm-1": {"Ag": 40, "Y": 142, "P": 408, "S": 244}, "debye_temperature_of_the_mean_frequency_K": 472, "widest_gap_cm-1": 110, "branch_groups": [{"branches": 18, "range_cm-1": [0, 129], "kinetic_energy_percent": {"S": 40, "Ag": 33, "Y": 19}}, {"branches": 12, "range_cm-1": [141, 194], "kinetic_energy_percent": {"S": 79, "P": 11}}, {"branches": 4, "range_cm-1": [215, 225], "kinetic_energy_percent": {"S": 74, "P": 18}}, {"branches": 2, "range_cm-1": [238, 250], "kinetic_energy_percent": {"S": 84}}, {"branches": 8, "range_cm-1": [257, 287], "kinetic_energy_percent": {"S": 84}}, {"branches": 2, "range_cm-1": [301, 330], "kinetic_energy_percent": {"S": 69, "P": 22}}, {"branches": 2, "range_cm-1": [372, 378], "kinetic_energy_percent": {"S": 79, "P": 20}}, {"branches": 2, "range_cm-1": [445, 448], "kinetic_energy_percent": {"S": 76, "P": 24}}, {"branches": 10, "range_cm-1": [558, 602], "kinetic_energy_percent": {"P": 65, "S": 35}}], "zero_point_energy_meV_per_atom": 45.8, "vibrational_free_energy_meV_per_atom": {"50 K": 45, "100 K": 40, "200 K": 23, "298 K": -5, "600 K": -128, "1000 K": -348}, "vibrational_entropy_J_per_K_mol_atoms": {"50 K": 5.0, "100 K": 11.6, "200 K": 22.5, "298 K": 30.5, "600 K": 46.5, "1000 K": 58.9}, "isochoric_heat_capacity_J_per_K_mol_atoms": {"50 K": 6.6, "100 K": 12.5, "200 K": 18.8, "298 K": 21.5, "600 K": 23.9, "1000 K": 24.6}, "isochoric_specific_heat_at_298_K_J_per_g_K": 0.476, "mean_on_site_force_constant_N_per_m": {"Ag": 15, "Y": 142, "P": 373, "S": 150}, "rms_displacement_along_one_axis_at_298_K_Å": {"Ag": 0.291, "Y": 0.116, "P": 0.109, "S": 0.135}, "rms_displacement_along_one_axis_at_0_K_Å": {"Ag": 0.071, "Y": 0.044, "P": 0.048, "S": 0.057}, "rms_displacement_by_axis_at_298_K_Å": {"Ag": {"c": 0.411, "perpendicular to c": 0.206}, "Y": {"c": 0.138, "perpendicular to c": 0.104}, "P": {"c": 0.119, "perpendicular to c": 0.103}, "S": {"c": 0.144, "perpendicular to c": 0.13}}}, "ground_state": {"method": "r²SCAN+rVV10", "program": "dft", "energy_above_hull_meV_per_atom": 3, "magnetic_order": "none"}, "notes_on_the_results": {"notes": ["The zone's boundary is listed only where a wave doubles the cell. The softest mode there has 85% of its kinetic energy on Ag and 13% on S, and moves the atoms mostly along c. Ag moves furthest.", "The displacements are rough, since they rest on long waves that slide layers, chains or molecules past one another."]}, "run_times": {"this_property": ["r²SCAN+rVV10 single point, 50 runs: from 9 s (20 atoms, 96 k-points) to 56 s (40 atoms, 48 k-points) on 16 vCPUs (AMD EPYC), summing to 28 min.", "r²SCAN DFPT permittivity and Born charges with their ground state (20 atoms, 48 k-points, further k-points of its own for the field's response): 25 s on 16 vCPUs (AMD EPYC).", "phonopy, phonon spectrum and thermal properties from given force constants (20 atoms): 4 s on 4 vCPUs (AMD EPYC).", "phonopy, phonon density of states from given force constants (20 atoms): 2 s on 4 vCPUs (AMD EPYC).", "phonopy, phonon dispersion from given force constants (20 atoms): 2 s on 4 vCPUs (AMD EPYC).", "Together these used 7.6 vCPU-hours."]}}